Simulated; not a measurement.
{"property": "nucleation of a metal on a surface: a small cluster, flat against heaped", "metal": "Zn", "atoms": 4, "substrate": "bare cubic TaN(100), distorted", "series": ["Zn clusters on bare cubic TaN(100), distorted, by the number of atoms", "Clusters of 4 atoms on bare cubic TaN(100), distorted, by the metal", "Clusters of 4 Zn atoms, by the substrate"], "slab": "The slab was cut from the bulk crystal, with 3 atomic layers. The lowest is held at the bulk's places. Its cell has 96 atoms. Real cubic TaN has vacancies. This perfect, thin slab distorts, which in r²SCAN+rVV10 lifts one top N in four and lowers the energy by about 0.17 eV for each top Ta. That pattern is this cell's, not a measured one, and another functional or an adsorbate can change it. ", "method": "Plane-wave PAW DFT, with a dipole correction, a 3×3 k-mesh and 0.15 eV of Gaussian smearing, from which the energies are extrapolated to none. PBEsol (cutoff 510 eV) chose the structures. r²SCAN+rVV10 (510 eV) and RPBE (510 eV) relaxed those again wherever they give a value, with no wider search. All are on r²SCAN+rVV10's lattice. In the DFT code each final energy had a search for lower electronic states with collinear spins, which doesn't try every magnetic order. There is no spin–orbit, zero-point or thermal term, and no vibrations were calculated. The free atom is in each method's lowest state, which needn't be the real atom's.", "search": "The learned potentials PET-MAD-S v1.6.0 and PET-OMat-S v1.0.0 (with D3) and a third one relaxed 450 random, grown and altered starts, and any that split or came within 4.3 Å of its periodic image was dropped. PBEsol at 450 eV on a 2×2 k-mesh shifted off Γ began to relax 19 of their low structures, and went on with 8, of which 4 had the full settings. A potential also chose some of the relaxations' steps, but every structure here ends on DFT's own forces (at most 0.06 eV/Å, or 0.08 in the other relaxed methods).", "definitions": "A cluster is heaped if an atom sits on top of others, or stands over 1.2 Å above one and clearly further from the slab, so an upright one counts. Any other is called flat, and can be tilted, puckered or even three-dimensional. Either may be a saddle. One under which a bond of the slab has parted counts apart, as reacted. Reactions, alloying and defects weren't searched for. But for their difference, the energies are of the lower of flat and heaped, and a positive binding is a gain.", "known_errors": "This method missed our own marks against measurements. In r²SCAN+rVV10, dimers' binding on metals had a median error of 47% (0.09 eV; always guessing the measured median gives 34%), too strong in 6 of 14, with the right sign in 10 of 11 changes over 0.1 eV. Lone atoms' binding, nearly all on metals, had a median error of 26% (0.53 eV; always guessing the measured median gives 15%), too strong in 21 of 26, with the right sign in 48 of 62 changes over 0.1 eV. Whether the flat cluster of six is the lower gave the observed wetting in 50 of 59 pairs, and wrongly said 'wets' in 9 and 'does not wet' in 0, while guessing that metals alone are wetted gets 50. No nitride, silica or passivated face was among these. A search of twice the effort from another seed, on 25 random pairs of this sort, ended over 0.1 eV lower for 8 of 129 structures and as much higher for 1 (by at most 1.2 eV, or 11% of that one's binding against free atoms). It found 6 forms that the first hadn't, and missed 3. With a denser mesh (and a metal one layer thicker) or a wider sheet, the binding per atom of 12 clusters of four against free atoms moved by at most 0.09 eV (2%). Heaped less flat moved by at most 0.11 eV (10% of its mean size), but for one case whose new search missed the lowest heap, by 2.0 eV.", "doubts": ["Some of these results are doubtful; see the notes after them."], "energies_eV": {"heaped less flat, for the whole cluster (positive if flat is lower)": {"PBEsol": 0.49, "r²SCAN+rVV10": 0.38, "RPBE": 0.49}, "binding per atom, against lone adatoms": {"PBEsol": 0.37, "r²SCAN+rVV10": 0.31, "RPBE": 0.24}, "binding of the last atom, against a lone adatom": {"PBEsol": 0.52, "r²SCAN+rVV10": 0.34, "RPBE": 0.36}, "energy per atom over the bulk metal": {"PBEsol": 0.52, "r²SCAN+rVV10": 0.57, "RPBE": 0.35}, "binding per atom, against free atoms": {"PBEsol": 1.06, "r²SCAN+rVV10": 1.11, "RPBE": 0.39}, "binding against two clusters, of 2 and 2 atoms": {"PBEsol": 0.55, "r²SCAN+rVV10": 0.59, "RPBE": 0.53}}, "agreement_on_the_sign": {"heaped less flat, for the whole cluster (positive if flat is lower)": "all 3 methods agree", "binding per atom, against lone adatoms": "all 3 methods agree"}, "structures_in_PBEsol": {"surface_cell_ang": [[12.41, 0.0], [0.0, 12.41]], "flat": {"shape": "planar", "raised_atoms": 0, "distances_between_neighbours_ang": [2.47, 2.52, 2.52, 2.63, 2.63], "each_atom's_nearest_in_the_slab_ang": ["Ta 2.74, N 3.14", "N 2.53, Ta 2.77", "Ta 2.74, N 3.14", "N 2.53, Ta 2.78"], "heights_over_the_clean_slab's_highest_atom_but_H_ang": [2.37, 2.05, 2.37, 2.05], "largest_move_of_a_slab_atom_but_H_ang": 0.12, "bader_charge_e": -0.25, "atoms'_Hirshfeld_moments_muB": [0.0, 0.0, 0.0, 0.0], "moment_of_the_cell_muB": 0.0, "work_function_eV": 3.69, "binding_within_the_cluster_lifted_off_and_frozen_eV": 0.62, "binding_of_that_frozen_cluster_to_the_slab_eV": 3.64, "distance_to_its_periodic_image_ang": 8.3, "atoms_from_its_middle_ang": ["Zn -1.16 0.44 0.16", "Zn 0.68 2.13 -0.16", "Zn 1.16 -0.44 0.16", "Zn -0.68 -2.13 -0.16"], "nearest_slab_atoms_ang": ["N -0.02 -1.55 -2.53", "N 0.02 1.54 -2.53", "Ta 1.65 -0.08 -2.51", "Ta -1.65 0.07 -2.51", "Ta 1.62 3.19 -2.54", "Ta -1.62 -3.20 -2.54", "N -3.11 -1.56 -2.31", "N 3.11 1.56 -2.31", "N -3.20 1.57 -2.26", "N 3.20 -1.57 -2.26"]}, "heaped": {"shape": "three-dimensional", "raised_atoms": 1, "distances_between_neighbours_ang": [2.5, 2.51, 2.57, 2.69, 2.87, 3.02], "each_atom's_nearest_in_the_slab_ang": ["N 2.22", "N 2.69, Ta 2.80, N 2.94, Ta 2.95", "N 2.17", "Ta 4.20"], "heights_over_the_clean_slab's_highest_atom_but_H_ang": [1.81, 2.11, 1.77, 3.81], "largest_move_of_a_slab_atom_but_H_ang": 0.2, "bader_charge_e": -0.1, "atoms'_Hirshfeld_moments_muB": [0.0, 0.0, 0.0, 0.0], "moment_of_the_cell_muB": 0.0, "work_function_eV": 3.98, "binding_within_the_cluster_lifted_off_and_frozen_eV": 1.4, "binding_of_that_frozen_cluster_to_the_slab_eV": 2.37, "distance_to_its_periodic_image_ang": 9.7, "atoms_from_its_middle_ang": ["Zn 0.78 -1.41 -0.57", "Zn -1.75 0.21 -0.26", "Zn 0.89 1.27 -0.60", "Zn 0.08 -0.07 1.43"], "nearest_slab_atoms_ang": ["N 1.14 1.54 -2.74", "N 1.22 -1.59 -2.73", "N -1.92 1.59 -2.56", "Ta -0.48 -0.11 -2.73", "N -2.05 -1.65 -2.52", "Ta -3.40 0.01 -2.70", "Ta -0.46 -3.07 -2.71", "Ta 2.81 0.05 -2.70", "Ta -0.46 3.18 -2.73", "Ta 2.81 3.01 -2.74"]}}, "lone_adatom": {"binding_against_the_free_atom_eV": {"PBEsol": 0.69, "r²SCAN+rVV10": 0.81, "RPBE": 0.15}, "in_PBEsol": {"each_atom's_nearest_in_the_slab_ang": ["N 2.71, N 2.72, Ta 2.80, Ta 2.82"], "heights_over_the_clean_slab's_highest_atom_but_H_ang": [1.91], "largest_move_of_a_slab_atom_but_H_ang": 0.08, "bader_charge_e": -0.06, "atoms'_Hirshfeld_moments_muB": [0.0], "moment_of_the_cell_muB": 0.0, "work_function_eV": 3.51}}, "free_atom's_unpaired_electrons": {"PBEsol": 0.0, "r²SCAN+rVV10": 0.0, "RPBE": 0.0}, "bulk_metal_cohesive_energy_eV": {"PBEsol": 1.58, "r²SCAN+rVV10": 1.69, "RPBE": 0.74}, "clean_slab_in_PBEsol": {"work_function_eV": 3.39}, "other_runs": "Those of the lone adatom, the clean slab and the other references are in this pair's record of two atoms, and each smaller cluster's in its own.", "notes_on_the_results": {"doubts": ["The clean slab is magnetic in r²SCAN+rVV10, which may be an artefact, and the energies there include whatever of that magnetism the metal quenches."]}, "run_times": ["relaxations with a learned potential, and not DFT, 5 runs (100 atoms): 1 to 25 s each on one shared H100.", "search for a cluster's structures on the learned potential PET-MAD-S v1.6.0 (100 atoms): 529 s on 8 vCPUs (AMD EPYC).", "search for a cluster's structures on the learned potential PET-OMat-S v1.0.0 (100 atoms): 505 s on 8 vCPUs (AMD EPYC).", "PBEsol points of a first look at a cluster, in the DFT code, 9 runs (100 atoms): 111 to 489 s each on 8 vCPUs (AMD EPYC, AMD EPYC 9755, Intel Xeon).", "PBEsol points of a first look at a cluster (first steps chosen on PET-MAD-S v1.6.0, corrected to them), in the DFT code, 6 runs (100 atoms): 140 to 213 s each on 8 vCPUs (AMD EPYC, AMD EPYC 9755).", "PBEsol points of a first look at a cluster (first steps chosen on PET-OMat-S v1.0.0, corrected to them), in the DFT code, 4 runs (100 atoms): 102 to 194 s each on 8 vCPUs (AMD EPYC).", "PBEsol points that relax a cluster (first steps chosen on PET-OMat-S v1.0.0, corrected to them), in the DFT code, 2 runs (100 atoms): 132 to 339 s each on 8 vCPUs (AMD EPYC).", "PBEsol points that relax a cluster, in the DFT code, 3 runs (100 atoms): 137 to 232 s each on 8 vCPUs (AMD EPYC).", "PBEsol points that relax a cluster (first steps chosen on PET-MAD-S v1.6.0, corrected to them), in the DFT code (100 atoms): 525 s on 8 vCPUs (AMD EPYC).", "PBEsol points that relax a cluster, with the search for lower states (first steps chosen on PET-OMat-S v1.0.0, corrected to them), in the DFT code, 2 runs (100 atoms): 459 to 628 s each on 32 vCPUs (AMD EPYC).", "PBEsol points that relax a cluster, with the search for lower states, in the DFT code, 2 runs (100 atoms): 912 to 1,043 s each on 32 vCPUs (AMD EPYC, Intel Xeon).", "r²SCAN+rVV10 points that relax a cluster, with the search for lower states (first steps chosen on PET-OMat-S v1.0.0, corrected to them), in the DFT code (100 atoms): 2,591 s on 32 vCPUs (AMD EPYC).", "RPBE points that relax a cluster, with the search for lower states (first steps chosen on PET-OMat-S v1.0.0, corrected to them), in the DFT code (100 atoms): 5,945 s on 32 vCPUs (Intel Xeon).", "PBEsol single points of a cluster lifted off its slab, with the search for lower states, in the DFT code, 2 runs (4 atoms): 13 to 14 s each on 8 vCPUs (AMD EPYC 9755).", "r²SCAN+rVV10 points that relax a cluster, with the search for lower states, in the DFT code (100 atoms): 5,393 s on 32 vCPUs (AMD EPYC).", "RPBE points that relax a cluster, with the search for lower states, in the DFT code (100 atoms): 1,265 s on 32 vCPUs (AMD EPYC)."]}